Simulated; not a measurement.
{"formula": "Sr7Ir4O19", "space_group": "P-1", "property": "Bader charges", "method": {"name": "r²SCAN, with Bader's analysis of the density", "program": "our DFT code", "known_error": "In our tests on over 100 crystals, our DFT code's and VASP's mean charges of an element differed by 0.01 e in the median, and by about 0.3 e at most, in perchlorates, where our DFT code's match a calculation with all the electrons."}, "notes": ["Sites are numbered by element in the order of the structure's list, and are given only where an element's atoms differ by 0.05 e or more.", "A Bader charge is not an oxidation state: in a salt it's usually smaller, and in an alloy it also counts how the atoms share the space.", "Our own script averages the atoms' charges, and gives any maximum of the density on a bond between two like atoms of a non-metal or metalloid to those atoms.", "The values leave out spin–orbit coupling.", "The remaining notes are on the crystal's structure and ground state.", "With spin–orbit coupling a gap in r²SCAN is usually too narrow, so it needn't be nearer the real one than the gap without.", "The magnetic orders were compared without spin–orbit coupling, which is strong on Ir, and can change which is lowest.", "r²SCAN can choose the wrong magnetic order, or give one to a crystal that really has none."], "caution": "The crystal's structure or ground state is in some doubt; see the notes after the results.", "structure": {"cell": {"a": 5.528, "b": 7.363, "c": 10.489, "alpha": 97.71, "beta": 90.8, "gamma": 111.53}, "sites": [["Sr", "1a", 0, 0, 0], ["Sr", "2i", 0.087, 0.1628, 0.6634], ["Sr", "2i", 0.2887, 0.5845, 0.9095], ["Sr", "2i", 0.3593, 0.7116, 0.5433], ["Ir", "2i", 0.1695, 0.3376, 0.2801], ["Ir", "2i", 0.4698, 0.9328, 0.179], ["O", "1d", 0.5, 0, 0], ["O", "2i", 0.0072, 0.4964, 0.663], ["O", "2i", 0.1179, 0.2138, 0.4369], ["O", "2i", 0.1248, 0.7696, 0.1323], ["O", "2i", 0.1607, 0.8851, 0.7872], ["O", "2i", 0.1849, 0.397, 0.1108], ["O", "2i", 0.3755, 0.1695, 0.2162], ["O", "2i", 0.3975, 0.2619, 0.8739], ["O", "2i", 0.4524, 0.9084, 0.3546], ["O", "2i", 0.4909, 0.5245, 0.3465]], "relaxed_in": "r²SCAN", "starting_structure": "a guess, made by putting other elements into another crystal's structure, and relaxing or resizing it with learned potentials"}, "values": {"mean_charges_e": {"Sr": 1.65, "Ir": 2.24, "O": -1.08}, "charges_of_unlike_sites_e": {"O1": -1.15, "O2": -1.05, "O3": -1.19, "O4": -1.02, "O5": -1.14, "O6": -1.02, "O7": -1.15, "O8": -1.0, "O9": -1.06, "O10": -1.02}, "mean_basin_volumes_Å3": {"Sr": 15.8, "Ir": 10.5, "O": 12.6}}, "ground_state": {"method": "r²SCAN", "program": "our DFT code", "energy_above_hull_meV_per_atom": 0, "magnetic_order": "antiferromagnetic"}, "notes_on_the_results": {"notes": ["The remaining notes are on the crystal's structure and ground state.", "The crystal's relaxation began in space group C2/m with 30 atoms in the primitive cell, and didn't keep that symmetry.", "The ground state's band edges weren't searched for again with spin–orbit coupling, so its gap with that may be too wide.", "Without a U, the gap in r²SCAN of a compound with moments on an open d shell can be several times too narrow."]}, "run_times": {"this_property": ["Our DFT code, r²SCAN single point with Bader charges (60 atoms, 60 k-points, spin-polarised): 2.2 min on 16 vCPUs (AMD EPYC)."]}}